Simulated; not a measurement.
{"formula": "AgOsF6", "space_group": "R-3", "property": "Bader charges", "method": {"name": "r²SCAN, with Bader's analysis of the density", "program": "our DFT code", "known_error": "In our tests on over 100 crystals, our DFT code's and VASP's mean charges of an element differed by 0.01 e in the median, and by about 0.3 e at most, in perchlorates, where our DFT code's match a calculation with all the electrons."}, "notes": ["A Bader charge is not an oxidation state: in a salt it's usually smaller, and in an alloy it also counts how the atoms share the space.", "Our own script averages the atoms' charges, and gives any maximum of the density on a bond between two like atoms of a non-metal or metalloid to those atoms.", "The values leave out spin–orbit coupling.", "The remaining notes are on the crystal's structure and ground state.", "With spin–orbit coupling a gap in r²SCAN is usually too narrow, so it needn't be nearer the real one than the gap without.", "The magnetic orders were compared without spin–orbit coupling, which is strong on Os, and can change which is lowest.", "r²SCAN can choose the wrong magnetic order, or give one to a crystal that really has none."], "caution": "The crystal's structure or ground state is in some doubt; see the notes after the results.", "values": {"mean_charges_e": {"Ag": 0.9, "Os": 2.74, "F": -0.61}, "mean_basin_volumes_Å3": {"Ag": 19.7, "Os": 10.5, "F": 15.1}}, "structure": {"cell": {"a": 5.224, "c": 15.421}, "sites": [["Ag", "3a", 0, 0, 0], ["Os", "3b", 0, 0, 0.5], ["F", "18f", 0.0201, 0.3037, 0.4284]], "relaxed_in": "r²SCAN", "starting_structure": "a guess, made by putting other elements into another crystal's structure, and relaxing or resizing it with learned potentials"}, "ground_state": {"method": "r²SCAN", "program": "our DFT code", "energy_above_hull_meV_per_atom": 0, "magnetic_order": "antiferromagnetic"}, "notes_on_the_results": {"notes": ["The remaining notes are on the crystal's structure and ground state.", "The crystal's relaxation began in space group P-1 with 8 atoms in the primitive cell, and ended within 0.03 Å of the higher symmetry of space group R-3.", "Without a U, the gap in r²SCAN of a compound with moments on an open d shell can be several times too narrow."]}, "run_times": {"this_property": ["Our DFT code, r²SCAN single point with Bader charges (16 atoms, 160 k-points, spin-polarised): 22 s on 16 vCPUs (AMD EPYC)."]}}